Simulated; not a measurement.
{"series": "Defects between the sites in zinc-blende GaP, at the charge +1", "what_changes": "the guest", "about": "These values are gathered from the members' own records, and the series may have further members that aren't given here. A pair of members is compared in the methods that have both. The methods disagree on it if two put it in opposite orders, each by more than any stated margin, and it's otherwise too close to tell if one is within that margin. Signs are counted likewise. A percentage is null where the mean size is within the margin. Agreement between methods doesn't show that they're right.", "quantities": [{"quantity": "the relaxation volume with the Fermi level tied to the conduction band's edge, in Å³", "methods_and_checks": ["Plane-wave PAW DFT, from supercells' stresses, with each method on its own lattice. Against measurements, and as a share of their mean size, HSE06 missed the volumes of 12 dopants in Si, Ge, GaAs and diamond by 20% on average, the pressure shifts of 16 levels in Si, Ge, GaAs and InP by 19%, and the traceless dipoles of 6 defects in Si and diamond by 26%, with every clear sign right. Most of those levels' shifts are largely the band's own. No other host was checked, and so no oxide or nitride."], "members": [{"member": "an interstitial Ga", "HSE06": 16.0, "DD-r²SCAN": 16.0, "r²SCAN": 16.1}, {"member": "an interstitial H", "HSE06": 8.6, "DD-r²SCAN": 8.6, "r²SCAN": 8.6}, {"member": "an interstitial P", "HSE06": 20.0, "DD-r²SCAN": 20.7, "r²SCAN": 21.0}], "agreement": {"margin": 0.7, "all methods": {"on_each_member's_sign": {"agree": 3, "disagree": 0}, "on_each_pair's_order": {"agree": 3, "disagree": 0}}, "DD-r²SCAN against HSE06": {"on_each_member's_sign": {"agree": 3, "disagree": 0}, "on_each_pair's_order": {"agree": 3, "disagree": 0}, "mean_difference": 0.233, "mean_absolute_difference_as_percent_of_the_mean_size": 1.6, "mean_absolute_difference_in_changes_between_members_as_percent_of_their_mean_size": 6.1}, "r²SCAN against HSE06": {"on_each_member's_sign": {"agree": 3, "disagree": 0}, "on_each_pair's_order": {"agree": 3, "disagree": 0}, "mean_difference": 0.367, "mean_absolute_difference_as_percent_of_the_mean_size": 2.5, "mean_absolute_difference_in_changes_between_members_as_percent_of_their_mean_size": 8.8}}}]}